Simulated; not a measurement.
{"formula": "Gd2CdS4", "space_group": "Fd-3m", "property": "a calculation that gave no result", "of": {"calculation": "magnetocrystalline anisotropy", "settings": {"functional": "r2SCAN", "self-consistent": true}}, "method": {"name": "magnetocrystalline anisotropy, for the crystal as relaxed in r²SCAN+rVV10", "program": "dft"}, "notes": ["The remaining notes are on the crystal's structure and ground state.", "The gap in r²SCAN+rVV10 is typically 20 to 30% too narrow, by our tests.", "r²SCAN+rVV10 can choose the wrong magnetic order, or give one to a crystal that really has none."], "caution": "The crystal's structure or ground state is in some doubt; see the notes after the results.", "structure": {"origin_choice": 2, "cell": {"a": 11.294}, "sites": [["Gd", "16c", 0, 0, 0], ["Cd", "8b", 0.375, 0.375, 0.375], ["S", "32e", 0.244, 0.244, 0.244]], "relaxed_in": "r²SCAN+rVV10", "starting_structure": "a guess, made by putting other elements into another crystal's structure, and relaxing or resizing it with learned potentials"}, "ground_state": {"method": "r²SCAN+rVV10", "program": "dft", "energy_above_hull_meV_per_atom": 42, "magnetic_order": "antiferromagnetic"}, "notes_on_the_results": {"notes": ["The anisotropy is not settled, since the spins' response to spin–orbit coupling comes out unstable. An unstable response may be the method's fault, or the calculated collinear order may be no minimum.", "The remaining notes are on the crystal's structure and ground state.", "Learned potentials relaxed some other structures of this formula and put them higher, and DFT didn't calculate them, so one may still be lower."]}, "run_times": {"this_calculation": ["r²SCAN single point with force-theorem magnetic anisotropy, stopped by an error, 3 runs (14 atoms, 3×3×3 k-mesh, spin-polarised): 21 to 64 s each on 16 vCPUs, summing to 2.0 min."]}}